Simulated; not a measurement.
{"material": "P6₃/mmc Mg(10-10) on P2₁/m Bi₂In₄S₉(101)", "family": "metals on semiconductors and insulators", "design": {"substrate": "Bi2In4S9", "film": "Mg", "fit": 1}, "method": "One abrupt interface between two stoichiometric slabs in vacuum, at 0 K, with the film strained to the substrate. Indices are on the axes of each space group's standard setting. Each crystal was relaxed beforehand in r²SCAN+rVV10 in VASP. The learned potential PET-MAD ranked its faces and endings, and with D3 chose the arrangement, and but for magnetic metals and some other magnets set the film's thinning and inner displacements and each slab's far face, which DFT holds as they are. r²SCAN+rVV10 in our DFT code (PAW, 480 eV, dipole correction) relaxed up to 6 Å on each side of the interface, and the same atoms of each slab alone, for up to three pairs of endings. The values are those of the pair with the highest work of separation less the cost of its two cuts, which is the potential's less what the bare slabs gain in DFT. Band edges are those of the unstrained bulk crystals in HSE06, plus any spin–orbit shift from r²SCAN in VASP, lined up by the atoms' potentials in each slab's middle, and followed to the interface along any field there.", "check_against_measurements": {"summary": "The barriers were compared with published measurements on 249 pairs, whatever face was measured and with a pair's two barriers related by its measured gap, and were 0.45 eV off for electrons and 0.53 for holes (root mean square), with the largest misses on wide gaps. Their differences between two substrates under one metal beat predicting none, though for electrons only narrowly without the gaps of over 5 eV, but those between two metals on one substrate didn't: they were 0.44 eV off against 0.38, though 70% of those measured at 0.2 eV or more had the right sign. The works were compared with those of 62 pairs, mostly from liquid drops on ceramics or glass and then raised by 28% (the median by which the solid metals' calculated surface energies exceed their liquids' measured surface tensions), and were 0.76 J/m² too high on average, most of all on nitrides, SiC and diamond, and their differences were worse than predicting none (1.04 against 0.54 J/m²). The dipole is unchecked. Where two metals' barriers were calculated to differ by 0.65 eV or more, the measured difference was typically a third of that, so a ranking of metals is the calculation's, and may not hold in real contacts. The 25 electron barriers that were calculated at 0.6 eV or less, with 1.5 eV or more for holes, were 0.5 eV too low on average. About a fifth of the library was added after this comparison: most of its magnets, ordered alloys and semimetals, every crystal of over 24 atoms, and those with Pr, Nd or a noble gas. Eleven electron barriers with those metals, seven of them Cr's, were then 0.77 eV off, or 0.43 without Cr on BN, which was 2.2 eV too low. Three more were stopped unfinished.", "properties": {"electron barrier": {"bar": "missed, with an error in a change of substrate of 0.63 eV, against a bar of 0.40 and 1.31 for predicting no change", "least_change_taken_as_resolved": "0.65 eV"}, "hole barrier": {"bar": "missed, with an error in a change of substrate of 0.80 eV, against a bar of 0.40 and 1.71 for predicting no change", "least_change_taken_as_resolved": "0.8 eV"}}, "failed": {"a barrier's change between two metals on one substrate": "an error of 0.44 eV, against a bar of 0.40 and 0.38 for predicting no change", "work of separation": "an error in a change of 1.04 J/m², against a bar of 0.45 and 0.54 for predicting no change"}}, "warnings": ["Only those faces of Bi₂In₄S₉ that have small cells were tried, so it may have one of lower energy.", "Nothing tests how far the two crystals would react in time, or whether this interface could be grown. Other faces, endings or oxygen contents can give very different values."], "caution": "Some of these results are doubtful; see the notes after them.", "substrate": {"formula": "Bi2In4S9", "space_group": "P2_1/m", "lattice_lengths_A": [11.127, 3.925, 16.244], "face": "(101)", "cells_in_the_ending": 1, "outer_planes_before_relaxing": "Bi, S at 1.3 Å, S₃ at 1.9 Å, InS at 2.1 Å", "on_the_relaxed_bare_face": "each element's outermost atom lies at a depth of 0.0 Å for Bi, 1.0 Å for S and 2.3 Å for In", "hse06_gap_eV": 2.3, "r2scan_rvv10_gap_without_spin_orbit_coupling_eV": 2.06, "spin_orbit_coupling_included": true, "bare_ionisation_energy_eV": 5.7, "bare_electron_affinity_eV": 3.39}, "film": {"formula": "Mg", "space_group": "P6_3/mmc", "lattice_lengths_A": [3.142, 3.142, 5.236], "face": "(10-10)", "cells_in_the_ending": 1, "outer_planes_before_relaxing": "Mg, Mg at 0.9 Å, Mg at 2.7 Å", "note": "The lattice lengths are the unstrained crystal's, and the bare levels the strained film's.", "bare_work_function_eV": 3.67}, "fit": "10 cells of Mg(10-10) on 2 of Bi₂In₄S₉(101), with [2-42-3] along [010], in 159.9 Å² and 280 atoms; the film is strained by +1.4% and −4.2% in the plane and +0.9% along its normal", "values": {"electron_barrier_eV": -0.21, "hole_barrier_eV": 2.51, "work_of_separation_J_per_m2": 1.33, "shortest_distance_across_A": 2.39, "interface_dipole_eV": 0.48}, "standard_errors": {"electron_barrier_eV": 0.21, "hole_barrier_eV": 0.21, "interface_dipole_eV": 0.21}, "definitions": {"electron_barrier_eV": "The substrate's conduction edge less the Fermi level.", "hole_barrier_eV": "The Fermi level less the substrate's valence edge.", "work_of_separation_J_per_m2": "The energy to part the interface into two relaxed slabs, with the film still strained.", "shortest_distance_across_A": "The shortest distance between an atom of the substrate and one of the film.", "interface_dipole_eV": "How far joining raises the film's levels against the substrate's, from where a common vacuum level puts them.", "standard_errors": "Rough allowances for tied endings, a field in a slab, charge in r²SCAN's bands or a semimetal's gap on the k-mesh. They aren't statistical, and leave out the method's own error."}, "search": ["the learned potential PET-MAD, with D3's dispersion, relaxed 32 placings, and has a work of separation of 1.36 J/m² for this one", "Bi₂In₄S₉ ends, before relaxing and in one cell of its face, in Bi, S at 1.3 Å, S₃ at 1.9 Å, InS at 2.1 Å", "Mg ends, before relaxing and in one cell of its face, in Mg, Mg at 0.9 Å, Mg at 2.7 Å"], "other_endings": [], "bonding": "shortest distance across 2.39 Å (Mg–S, the film's atom first); contacts within 1.17 times their covalent radii and 0.7 Å of both atoms' shortest: Mg–S 14.4 per nm² at 2.39–2.73 Å, Mg–Bi 3.8 per nm² at 2.89–3.10 Å", "structure": {"cell_A": [[7.85, 0.0, 0.0], [0.0, 20.365, 0.0], [0.0, 0.0, 53.76]], "symbols": "Bi S S S S S In Bi In In S In S S S S S S In S In In Bi In S S S S S Bi Bi S S S S S In Bi In In S In S S S S S S In S In In Bi In S S S S S Bi Bi S S S S S In Bi In In S In S S S S S S In S In In Bi In S S S S S Bi Bi S S S S S In Bi In In S In S S S S S S In S In In Bi In S S S S S Bi Bi S S S S S In Bi In In S In S S S S S S In S In In Bi In S S S S S Bi Bi S S S S S In Bi In In S In S S S S S S In S In In Bi In S S S S S Bi Mg Mg Mg Mg Mg Mg Mg Mg Mg Mg Mg Mg Mg Mg Mg Mg Mg Mg Mg Mg Mg Mg Mg Mg Mg Mg Mg Mg Mg Mg Mg Mg Mg Mg Mg Mg Mg Mg Mg Mg Mg Mg Mg Mg Mg Mg Mg Mg Mg Mg Mg Mg Mg Mg Mg Mg Mg Mg Mg Mg Mg Mg Mg Mg Mg Mg Mg Mg Mg Mg Mg Mg Mg Mg Mg Mg Mg Mg Mg Mg Mg Mg Mg Mg Mg Mg Mg Mg Mg Mg Mg Mg Mg Mg Mg Mg Mg Mg Mg Mg", "substrate_atoms": 180, "positions_from_the_learned_potential_A": [[1.0, 9.02, 7.02], [2.97, 10.3, 8.11], [2.94, 0.69, 8.54], [2.94, 14.18, 8.63], [1.01, 7.14, 8.67], [0.97, 17.4, 8.77], [0.98, 19.78, 9.34], [0.98, 12.88, 9.94], [2.93, 16.35, 10.04], [2.96, 8.15, 10.28], [0.98, 3.59, 10.19], [2.94, 2.07, 10.84], [0.99, 9.54, 11.11], [0.98, 14.91, 11.51], [0.98, 0.34, 11.65], [2.95, 6.34, 12.0], [2.94, 12.1, 12.04], [2.94, 17.48, 12.3], [0.98, 4.58, 12.52], [2.94, 3.06, 13.28], [0.98, 18.75, 13.31], [0.98, 10.61, 13.4], [2.94, 14.17, 13.58], [2.94, 7.15, 14.44], [2.94, 9.58, 14.69], [2.94, 20.08, 14.69], [0.98, 12.78, 14.84], [0.98, 5.74, 14.99], [0.98, 17.09, 15.35], [0.98, 1.9, 15.65], [2.94, 18.33, 16.69], [2.94, 3.14, 16.99], [2.94, 14.49, 17.36], [2.94, 7.45, 17.5], [0.98, 0.15, 17.65], [0.98, 10.65, 17.66], [0.98, 13.08, 17.91], [0.98, 6.06, 18.76], [2.94, 9.62, 18.94], [2.94, 1.48, 19.04], [0.98, 17.18, 19.07], [2.94, 15.57, 19.81], [0.98, 2.76, 20.0], [0.98, 8.13, 20.32], [0.98, 13.86, 20.36], [2.94, 19.99, 20.83], [2.94, 5.36, 20.87], [2.94, 10.72, 21.2], [0.98, 18.28, 21.38], [2.94, 16.68, 22.13], [0.98, 12.01, 22.16], [0.98, 3.87, 22.25], [2.94, 7.43, 22.43], [2.94, 0.41, 23.29], [2.94, 2.84, 23.54], [2.94, 13.33, 23.55], [0.98, 6.03, 23.69], [0.98, 19.36, 23.84], [0.98, 10.35, 24.2], [0.98, 15.52, 24.5], [2.94, 11.59, 25.54], [2.94, 16.76, 25.84], [2.94, 7.75, 26.21], [2.94, 0.71, 26.35], [0.98, 13.78, 26.5], [0.98, 3.91, 26.51], [0.98, 6.34, 26.76], [0.98, 19.68, 27.61], [2.94, 2.87, 27.79], [2.94, 15.1, 27.89], [0.98, 10.43, 27.92], [2.94, 8.82, 28.6], [0.98, 15.89, 29.46], [1.0, 1.38, 29.23], [1.0, 7.09, 29.22], [2.93, 13.0, 29.43], [2.99, 18.97, 29.9], [3.03, 3.86, 30.23], [0.97, 11.48, 30.22], [2.9, 9.94, 31.06], [1.04, 5.34, 31.11], [0.92, 17.81, 31.13], [3.17, 1.05, 31.23], [2.92, 14.33, 31.51], [2.84, 16.51, 32.65], [5.0, 9.43, 34.2], [0.82, 19.81, 32.76], [0.91, 13.11, 32.5], [3.15, 1.8, 34.05], [2.94, 6.34, 33.18], [4.93, 9.02, 7.02], [6.89, 10.3, 8.11], [6.87, 0.69, 8.54], [6.86, 14.18, 8.63], [4.94, 7.14, 8.67], [4.9, 17.4, 8.77], [4.9, 19.78, 9.34], [4.9, 12.88, 9.94], [6.86, 16.35, 10.04], [6.88, 8.15, 10.28], [4.9, 3.59, 10.19], [6.86, 2.07, 10.84], [4.92, 9.54, 11.11], [4.9, 14.91, 11.51], [4.9, 0.34, 11.65], [6.87, 6.34, 12.0], [6.87, 12.1, 12.04], [6.87, 17.48, 12.3], [4.91, 4.58, 12.52], [6.87, 3.06, 13.28], [4.91, 18.75, 13.31], [4.91, 10.61, 13.4], [6.87, 14.17, 13.58], [6.87, 7.15, 14.44], [6.87, 9.58, 14.69], [6.87, 20.08, 14.69], [4.91, 12.78, 14.84], [4.91, 5.74, 14.99], [4.91, 17.09, 15.35], [4.91, 1.9, 15.65], [6.87, 18.33, 16.69], [6.87, 3.14, 16.99], [6.87, 14.49, 17.36], [6.87, 7.45, 17.5], [4.91, 0.15, 17.65], [4.91, 10.65, 17.66], [4.91, 13.08, 17.91], [4.91, 6.06, 18.76], [6.87, 9.62, 18.94], [6.87, 1.48, 19.04], [4.91, 17.18, 19.07], [6.87, 15.57, 19.81], [4.91, 2.76, 20.0], [4.91, 8.13, 20.32], [4.91, 13.86, 20.36], [6.87, 19.99, 20.83], [6.87, 5.36, 20.87], [6.87, 10.72, 21.2], [4.91, 18.28, 21.38], [6.87, 16.68, 22.13], [4.91, 12.01, 22.16], [4.91, 3.87, 22.25], [6.87, 7.43, 22.43], [6.87, 0.41, 23.29], [6.87, 2.84, 23.54], [6.87, 13.33, 23.55], [4.91, 6.03, 23.69], [4.91, 19.36, 23.84], [4.91, 10.35, 24.2], [4.91, 15.52, 24.5], [6.87, 11.59, 25.54], [6.87, 16.76, 25.84], [6.87, 7.75, 26.21], [6.87, 0.71, 26.35], [4.91, 13.78, 26.5], [4.91, 3.91, 26.51], [4.91, 6.34, 26.76], [4.91, 19.68, 27.61], [6.87, 2.87, 27.79], [6.87, 15.1, 27.89], [4.91, 10.43, 27.92], [6.87, 8.81, 28.6], [4.9, 15.86, 29.48], [4.89, 1.41, 29.12], [4.9, 7.13, 29.22], [6.86, 13.0, 29.37], [6.87, 19.04, 29.79], [6.89, 3.97, 30.14], [4.88, 11.47, 30.24], [6.88, 10.0, 30.95], [4.98, 5.46, 31.2], [5.02, 17.85, 31.07], [7.11, 1.34, 31.42], [6.86, 14.42, 31.39], [6.83, 16.59, 32.59], [7.01, 6.66, 32.44], [4.85, 19.44, 33.17], [4.93, 13.04, 32.42], [5.82, 3.49, 33.49], [0.64, 3.23, 33.53], [2.5, 12.45, 46.74], [7.6, 13.47, 45.9], [1.32, 11.43, 44.02], [6.43, 12.45, 43.11], [2.5, 12.45, 41.28], [7.6, 13.47, 40.34], [1.41, 11.47, 38.52], [6.47, 12.3, 37.42], [2.73, 12.65, 35.94], [0.0, 13.41, 34.87], [4.85, 14.49, 46.74], [2.1, 15.5, 45.9], [3.68, 13.47, 44.02], [0.93, 14.49, 43.11], [4.85, 14.49, 41.28], [2.11, 15.51, 40.34], [3.78, 13.49, 38.6], [0.96, 14.5, 37.6], [5.01, 14.53, 35.83], [2.18, 15.5, 34.88], [4.07, 0.23, 46.74], [1.32, 1.25, 45.9], [2.89, 19.58, 44.02], [0.15, 0.23, 43.11], [4.07, 0.23, 41.28], [1.32, 1.25, 40.34], [2.94, 19.62, 38.44], [0.12, 0.19, 37.55], [4.18, 0.07, 35.55], [1.2, 0.75, 34.91], [7.21, 16.52, 46.74], [4.46, 17.54, 45.9], [6.03, 15.51, 44.02], [3.29, 16.53, 43.11], [7.21, 16.52, 41.28], [4.46, 17.54, 40.34], [6.1, 15.5, 38.56], [3.37, 16.49, 37.56], [7.26, 16.42, 35.71], [4.46, 17.36, 34.52], [3.28, 6.34, 46.74], [0.54, 7.36, 45.9], [2.11, 5.32, 44.02], [7.21, 6.34, 43.11], [3.28, 6.34, 41.28], [0.54, 7.36, 40.34], [2.18, 5.38, 38.6], [7.13, 6.27, 37.63], [3.83, 6.86, 35.94], [7.19, 8.96, 33.08], [6.42, 2.27, 46.74], [3.68, 3.29, 45.9], [5.25, 1.25, 44.02], [2.5, 2.27, 43.11], [6.42, 2.27, 41.28], [3.68, 3.29, 40.34], [5.25, 1.27, 38.42], [2.51, 2.36, 37.48], [6.54, 2.36, 35.72], [3.82, 3.95, 34.82], [1.71, 18.56, 46.74], [6.81, 19.58, 45.9], [0.54, 17.54, 44.02], [5.64, 18.56, 43.11], [1.71, 18.56, 41.28], [6.82, 19.58, 40.34], [0.57, 17.53, 38.59], [5.7, 18.49, 37.41], [1.71, 18.36, 35.94], [6.93, 19.17, 34.45], [5.64, 8.38, 46.74], [2.89, 9.39, 45.9], [4.46, 7.36, 44.02], [1.72, 8.38, 43.11], [5.64, 8.38, 41.28], [2.89, 9.4, 40.34], [4.54, 7.48, 38.65], [1.63, 8.24, 37.51], [6.35, 8.57, 36.04], [2.67, 9.25, 33.43], [0.93, 4.31, 46.74], [6.03, 5.32, 45.9], [7.6, 3.29, 44.02], [4.86, 4.31, 43.11], [0.93, 4.31, 41.28], [6.03, 5.32, 40.34], [7.65, 3.31, 38.48], [4.86, 4.33, 37.62], [1.25, 5.14, 35.84], [6.38, 5.67, 34.56], [0.14, 10.42, 46.74], [5.24, 11.43, 45.9], [6.82, 9.4, 44.02], [4.07, 10.42, 43.11], [0.14, 10.42, 41.28], [5.25, 11.43, 40.34], [6.92, 9.5, 38.65], [4.01, 10.27, 37.39], [0.75, 10.48, 35.6], [5.32, 11.77, 34.57]], "relaxed_positions_A": [[1.0, 9.02, 7.02], [2.97, 10.3, 8.11], [2.94, 0.69, 8.54], [2.94, 14.18, 8.63], [1.01, 7.14, 8.67], [0.97, 17.4, 8.77], [0.98, 19.78, 9.34], [0.98, 12.88, 9.94], [2.93, 16.35, 10.04], [2.96, 8.15, 10.28], [0.98, 3.59, 10.19], [2.94, 2.07, 10.84], [0.99, 9.54, 11.11], [0.98, 14.91, 11.51], [0.98, 0.34, 11.65], [2.95, 6.34, 12.0], [2.94, 12.1, 12.04], [2.94, 17.48, 12.3], [0.98, 4.58, 12.52], [2.94, 3.06, 13.28], [0.98, 18.75, 13.31], [0.98, 10.61, 13.4], [2.94, 14.17, 13.58], [2.94, 7.15, 14.44], [2.94, 9.58, 14.69], [2.94, 20.08, 14.69], [0.98, 12.78, 14.84], [0.98, 5.74, 14.99], [0.98, 17.09, 15.35], [0.98, 1.9, 15.65], [2.94, 18.33, 16.69], [2.94, 3.14, 16.99], [2.94, 14.49, 17.36], [2.94, 7.45, 17.5], [0.98, 0.15, 17.65], [0.98, 10.65, 17.66], [0.98, 13.08, 17.91], [0.98, 6.06, 18.76], [2.94, 9.62, 18.94], [2.94, 1.48, 19.04], [0.98, 17.18, 19.07], [2.94, 15.57, 19.81], [0.98, 2.76, 20.0], [0.98, 8.13, 20.32], [0.98, 13.86, 20.36], [2.94, 19.99, 20.83], [2.94, 5.36, 20.87], [2.94, 10.72, 21.2], [0.98, 18.28, 21.38], [2.94, 16.68, 22.13], [0.98, 12.01, 22.16], [0.98, 3.87, 22.25], [2.94, 7.43, 22.43], [2.94, 0.41, 23.29], [2.94, 2.84, 23.54], [2.94, 13.33, 23.55], [0.98, 6.03, 23.69], [0.98, 19.36, 23.84], [0.98, 10.35, 24.2], [0.98, 15.52, 24.5], [2.94, 11.59, 25.54], [2.94, 16.76, 25.84], [2.94, 7.75, 26.21], [2.94, 0.71, 26.35], [0.98, 13.78, 26.5], [0.98, 3.91, 26.51], [0.98, 6.34, 26.76], [0.98, 19.68, 27.61], [2.94, 2.87, 27.79], [2.94, 15.1, 27.89], [0.98, 10.43, 27.92], [2.94, 8.8, 28.63], [0.97, 16.04, 29.3], [1.03, 1.42, 29.07], [1.02, 7.09, 29.22], [2.91, 13.06, 29.48], [3.01, 19.06, 29.99], [3.12, 3.91, 30.2], [0.96, 11.49, 30.21], [2.89, 9.96, 31.04], [1.09, 5.24, 31.13], [0.96, 17.86, 31.17], [3.68, 1.11, 31.6], [2.89, 14.23, 31.64], [2.81, 16.45, 32.64], [5.09, 9.42, 34.06], [0.6, 19.77, 32.88], [0.86, 13.02, 32.52], [3.23, 1.79, 34.29], [3.0, 6.32, 33.16], [4.93, 9.02, 7.02], [6.89, 10.3, 8.11], [6.87, 0.69, 8.54], [6.86, 14.18, 8.63], [4.94, 7.14, 8.67], [4.9, 17.4, 8.77], [4.9, 19.78, 9.34], [4.9, 12.88, 9.94], [6.86, 16.35, 10.04], [6.88, 8.15, 10.28], [4.9, 3.59, 10.19], [6.86, 2.07, 10.84], [4.92, 9.54, 11.11], [4.9, 14.91, 11.51], [4.9, 0.34, 11.65], [6.87, 6.34, 12.0], [6.87, 12.1, 12.04], [6.87, 17.48, 12.3], [4.91, 4.58, 12.52], [6.87, 3.06, 13.28], [4.91, 18.75, 13.31], [4.91, 10.61, 13.4], [6.87, 14.17, 13.58], [6.87, 7.15, 14.44], [6.87, 9.58, 14.69], [6.87, 20.08, 14.69], [4.91, 12.78, 14.84], [4.91, 5.74, 14.99], [4.91, 17.09, 15.35], [4.91, 1.9, 15.65], [6.87, 18.33, 16.69], [6.87, 3.14, 16.99], [6.87, 14.49, 17.36], [6.87, 7.45, 17.5], [4.91, 0.15, 17.65], [4.91, 10.65, 17.66], [4.91, 13.08, 17.91], [4.91, 6.06, 18.76], [6.87, 9.62, 18.94], [6.87, 1.48, 19.04], [4.91, 17.18, 19.07], [6.87, 15.57, 19.81], [4.91, 2.76, 20.0], [4.91, 8.13, 20.32], [4.91, 13.86, 20.36], [6.87, 19.99, 20.83], [6.87, 5.36, 20.87], [6.87, 10.72, 21.2], [4.91, 18.28, 21.38], [6.87, 16.68, 22.13], [4.91, 12.01, 22.16], [4.91, 3.87, 22.25], [6.87, 7.43, 22.43], [6.87, 0.41, 23.29], [6.87, 2.84, 23.54], [6.87, 13.33, 23.55], [4.91, 6.03, 23.69], [4.91, 19.36, 23.84], [4.91, 10.35, 24.2], [4.91, 15.52, 24.5], [6.87, 11.59, 25.54], [6.87, 16.76, 25.84], [6.87, 7.75, 26.21], [6.87, 0.71, 26.35], [4.91, 13.78, 26.5], [4.91, 3.91, 26.51], [4.91, 6.34, 26.76], [4.91, 19.68, 27.61], [6.87, 2.87, 27.79], [6.87, 15.1, 27.89], [4.91, 10.43, 27.92], [6.89, 8.78, 28.62], [4.91, 15.94, 29.35], [4.93, 1.44, 29.02], [4.92, 7.15, 29.21], [6.85, 13.03, 29.38], [6.83, 19.13, 29.89], [6.87, 4.03, 30.12], [4.87, 11.47, 30.24], [6.88, 9.99, 30.93], [5.04, 5.51, 31.21], [4.96, 17.81, 31.11], [6.88, 1.21, 31.33], [6.84, 14.39, 31.43], [6.82, 16.55, 32.52], [7.11, 6.68, 32.42], [4.67, 19.28, 33.31], [4.93, 12.96, 32.44], [5.83, 3.58, 33.59], [0.61, 3.31, 33.56], [2.44, 12.46, 46.93], [7.54, 13.48, 46.09], [1.27, 11.44, 44.21], [6.37, 12.46, 43.3], [2.44, 12.46, 41.47], [7.55, 13.48, 40.53], [1.34, 11.47, 38.68], [6.41, 12.25, 37.49], [2.67, 12.65, 36.06], [-0.04, 13.37, 34.91], [4.8, 14.5, 46.93], [2.05, 15.51, 46.09], [3.62, 13.48, 44.21], [0.88, 14.5, 43.3], [4.8, 14.5, 41.47], [2.05, 15.52, 40.53], [3.72, 13.48, 38.76], [0.9, 14.49, 37.72], [4.96, 14.5, 35.93], [2.1, 15.49, 34.93], [4.01, 0.24, 46.93], [1.26, 1.26, 46.09], [2.84, 19.59, 44.21], [0.09, 0.24, 43.3], [4.01, 0.24, 41.47], [1.27, 1.26, 40.53], [2.89, 19.61, 38.63], [0.08, 0.21, 37.59], [4.14, 0.03, 35.75], [1.14, 0.78, 34.85], [7.15, 16.53, 46.93], [4.4, 17.55, 46.09], [5.98, 15.52, 44.21], [3.23, 16.53, 43.3], [7.15, 16.53, 41.47], [4.41, 17.55, 40.53], [6.04, 15.49, 38.71], [3.33, 16.48, 37.66], [7.2, 16.39, 35.79], [4.4, 17.28, 34.7], [3.23, 6.35, 46.93], [0.48, 7.37, 46.09], [2.05, 5.33, 44.21], [7.16, 6.35, 43.3], [3.23, 6.35, 41.47], [0.48, 7.37, 40.53], [2.1, 5.38, 38.77], [7.03, 6.31, 37.66], [3.71, 6.83, 36.01], [7.31, 8.98, 33.09], [6.37, 2.28, 46.93], [3.62, 3.29, 46.09], [5.19, 1.26, 44.21], [2.45, 2.28, 43.3], [6.37, 2.28, 41.47], [3.62, 3.3, 40.53], [5.2, 1.28, 38.59], [2.46, 2.31, 37.58], [6.52, 2.43, 35.8], [3.82, 4.04, 34.86], [1.66, 18.57, 46.93], [6.76, 19.59, 46.09], [0.48, 17.55, 44.21], [5.59, 18.57, 43.3], [1.66, 18.57, 41.47], [6.76, 19.59, 40.53], [0.53, 17.53, 38.75], [5.69, 18.48, 37.55], [1.65, 18.37, 36.04], [6.79, 19.19, 34.58], [5.58, 8.39, 46.93], [2.83, 9.4, 46.09], [4.41, 7.37, 44.21], [1.66, 8.39, 43.3], [5.58, 8.39, 41.47], [2.84, 9.41, 40.53], [4.44, 7.47, 38.78], [1.55, 8.24, 37.62], [6.18, 8.71, 36.11], [2.71, 9.22, 33.43], [0.87, 4.31, 46.93], [5.97, 5.33, 46.09], [7.55, 3.3, 44.21], [4.8, 4.31, 43.3], [0.87, 4.31, 41.47], [5.98, 5.33, 40.53], [7.6, 3.32, 38.63], [4.79, 4.33, 37.73], [1.16, 4.9, 36.03], [6.4, 5.79, 34.57], [0.09, 10.42, 46.93], [5.19, 11.44, 46.09], [6.76, 9.41, 44.21], [4.02, 10.42, 43.3], [0.09, 10.42, 41.47], [5.19, 11.44, 40.53], [6.82, 9.48, 38.8], [3.92, 10.31, 37.57], [0.78, 10.44, 35.65], [5.21, 11.74, 34.67]], "largest_force_eV_per_A": 0.063}, "notes_on_the_results": {"known_limit": "Against measurements of liquid metals on crystals with a gap, this method's works of separation did worse than predicting no change. They are those of ideal, clean faces, and can be many times the measured ones, above all on diamond, SiC and nitrides. Bi₂In₄S₉'s gap here, which adds spin–orbit shifts from r²SCAN in VASP to HSE06's edges at a set of k-points, is probably wider than HSE06's own. ", "warnings": ["The slab of Bi₂In₄S₉ carries a field, by which its levels are put 0.73 eV lower at the interface than in its middle. The values are less sure for that.", "Alone, the slab of Bi₂In₄S₉ has states deep in its gap, as a face that isn't fully reconstructed does. Its bare levels, the dipole and the work may therefore be far from a real surface's, and so may the line-up where the crystals hardly bond.", "A negative barrier's size isn't reliable, since the edges were corrected after the charge had settled, and the k-mesh misses the band's extremum. It means that there is little or no barrier, and that the other is about the gap.", "The joined cell has rearranged, moving an atom of S in Bi₂In₄S₉ by 3.9 Å and an atom of Mg in Mg by 2.7 Å, and another search could end elsewhere.", "The crystals have begun to react or mix, and the values include that. These atoms have lost at least half of their shortest bonds to their own crystal, and are bonded to the other: 1 S of Bi₂In₄S₉ (from In to Mg), 1 Bi of Bi₂In₄S₉ (from S to Mg) and 1 Mg of Mg (from Mg to S)."]}, "run_times": ["structure search with the learned potential PET-MAD and D3 (280 atoms): 779 s on 16 vCPUs (AMD EPYC).", "r²SCAN+rVV10 potentials and edges of a bulk crystal in our DFT code (30 atoms): 28 s on 16 vCPUs (AMD EPYC).", "HSE06 band edges of a bulk crystal in our DFT code (30 atoms): 12 s on 60 vCPUs (AMD EPYC).", "r²SCAN+rVV10 relaxation of a slab in our DFT code, 3 runs (100 to 280 atoms): 58 to 2,586 s each on 16 vCPUs (Intel Xeon).", "r²SCAN+rVV10 single point of a slab in our DFT code (280 atoms): 442 s on 60 vCPUs (AMD EPYC).", "r²SCAN+rVV10 single point of a slab in our DFT code, 2 runs (100 to 180 atoms): 41 to 329 s each on 16 vCPUs (Intel Xeon)."]}